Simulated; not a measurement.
{"formula": "Cs3Au2O4", "space_group": "C2", "property": "Bader charges", "method": {"name": "r²SCAN, with Bader's analysis of the density", "program": "our DFT code", "known_error": "In our tests on over 100 crystals, our DFT code's and VASP's mean charges of an element differed by 0.01 e in the median, and by about 0.3 e at most, in perchlorates, where our DFT code's match a calculation with all the electrons."}, "notes": ["Sites are numbered by element in the order of the structure's list, and are given only where an element's atoms differ by 0.05 e or more.", "A Bader charge is not an oxidation state: in a salt it's usually smaller, and in an alloy it also counts how the atoms share the space.", "Our own script averages the atoms' charges, and gives any maximum of the density on a bond between two like atoms of a non-metal or metalloid to those atoms.", "The values leave out spin–orbit coupling.", "The remaining notes are on the crystal's structure and ground state.", "In our tests on compounds of Rh, Ir, Pd, Pt or Au with oxygen or a halogen, the gap in r²SCAN was typically 30 to 50% narrower than HSE06's, which may itself be too wide."], "values": {"mean_charges_e": {"Cs": 0.84, "Au": 0.81, "O": -1.03}, "charges_of_unlike_sites_e": {"Au1": 0.28, "Au2": 0.98, "Au3": 0.99, "O1": -1.0, "O2": -1.02, "O3": -1.11, "O4": -1.0}, "mean_basin_volumes_Å3": {"Cs": 35.8, "Au": 23.6, "O": 15.0}}, "structure": {"cell": {"a": 6.698, "b": 10.364, "c": 12.478, "beta": 95.93}, "sites": [["Cs", "2a", 0, 0, 0], ["Cs", "2b", 0, 0.3936, 0.5], ["Cs", "4c", 0.0531, 0.0336, 0.6697], ["Cs", "4c", 0.0666, 0.3434, 0.8223], ["Au", "2a", 0, 0.6296, 0], ["Au", "2b", 0, 0.75, 0.5], ["Au", "4c", 0.0618, 0.6826, 0.737], ["O", "4c", 0.121, 0.6254, 0.1547], ["O", "4c", 0.1667, 0.7537, 0.3735], ["O", "4c", 0.2048, 0.1133, 0.1754], ["O", "4c", 0.2278, 0.7461, 0.6191]], "relaxed_in": "r²SCAN", "starting_structure": "a guess, made by putting other elements into another crystal's structure, and relaxing or resizing it with learned potentials"}, "ground_state": {"method": "r²SCAN", "program": "our DFT code", "energy_above_hull_meV_per_atom": 0, "magnetic_order": "none"}, "run_times": {"this_property": ["Our DFT code, r²SCAN single point with Bader charges (18 atoms, 108 k-points): 32 s on 16 vCPUs (Intel Xeon)."]}}